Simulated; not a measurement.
{"material": "Fm-3m RbI(100) on Fdd2 Sr₃P₄(110)", "family": "junctions of semiconductors and insulators", "design": {"substrate": "Sr3P4", "film": "RbI", "fit": 1}, "method": "One abrupt interface between two stoichiometric slabs in vacuum, at 0 K, with the film strained to the substrate. Indices are on the axes of each space group's standard setting. Each crystal was relaxed beforehand in r²SCAN+rVV10 in VASP. The learned potential PET-MAD ranked its faces and endings, and with D3 chose the arrangement, and but for magnetic metals and some other magnets set the film's thinning and inner displacements and each slab's far face, which DFT holds as they are. r²SCAN+rVV10 in our DFT code (PAW, 480 eV, dipole correction) relaxed up to 6 Å on each side of the interface, and the same atoms of each slab alone, for up to three pairs of endings. The values are those of the pair with the highest work of separation less the cost of its two cuts, which is the potential's less what the bare slabs gain in DFT. Band edges are those of the unstrained bulk crystals in HSE06, plus any spin–orbit shift from r²SCAN in VASP, lined up by the atoms' potentials in each slab's middle, and followed to the interface along any field there.", "check_against_measurements": {"summary": "The valence offsets were compared with published measurements on 103 pairs, whatever face was measured, and the conduction offsets on 40, many of them derived from measured gaps. They were 0.91 and 0.93 eV off (root mean square). Half of the valence offsets were within 0.38 eV, but 19 missed by over 1 eV, and the worst by 3.9 eV. Sorted afterwards, those with a face that is said to be made neutral by a partly filled plane, or with a warning of a field, did no better than predicting no change, and those with a gap of over 6 eV were about 1.2 eV off. The work and the dipole are unchecked. About a fifth of the library was added after this comparison: most of its magnets, ordered alloys and semimetals, every crystal of over 24 atoms, and those with Pr, Nd or a noble gas.", "properties": {"valence offset": {"bar": "missed, with a mean error in a change of 0.92 eV, against a bar of 0.35 and 1.76 for predicting no change", "least_change_taken_as_resolved": "0.95 eV"}, "conduction offset": {"bar": "missed, with a mean error in a change of 0.70 eV, against a bar of 0.35 and 1.42 for predicting no change", "least_change_taken_as_resolved": "0.95 eV"}}}, "known_limit": "Our DFT code often warns that a k-mesh, which is shifted off Γ, lacks the crystal's symmetry. For 107 bulk crystals with that warning, the HSE06 gaps were within 0.1 eV of VASP's. Its effect on the slabs is untested.", "warnings": ["Nothing tests how far the two crystals would react in time, or whether this interface could be grown. Other faces, endings or oxygen contents can give very different values."], "caution": "Some of these results are doubtful; see the notes after them.", "substrate": {"formula": "Sr3P4", "space_group": "Fdd2", "lattice_lengths_A": [14.271, 17.356, 5.837], "face": "(110)", "cells_in_the_ending": 1, "outer_planes_before_relaxing": "P, Sr₂ at 0.7 Å, P₃ at 1.7 Å, Sr₂ at 2.6 Å", "on_the_relaxed_bare_face": "each element's outermost atom lies at a depth of 0.0 Å for P and 0.7 Å for Sr", "hse06_gap_eV": 1.5, "r2scan_rvv10_gap_without_spin_orbit_coupling_eV": 1.08, "spin_orbit_coupling_included": true, "bare_ionisation_energy_eV": 3.95, "bare_electron_affinity_eV": 2.45}, "film": {"formula": "RbI", "space_group": "Fm-3m", "lattice_lengths_A": [7.315, 7.315, 7.315], "face": "(100)", "cells_in_the_ending": 1, "outer_planes_before_relaxing": "RbI, RbI at 3.7 Å", "on_the_relaxed_bare_face": "each element's outermost atom lies at a depth of 0.0 Å for I and 0.1 Å for Rb", "note": "The lattice lengths are the unstrained crystal's, and the bare levels the strained film's.", "hse06_gap_eV": 4.61, "r2scan_rvv10_gap_without_spin_orbit_coupling_eV": 4.42, "spin_orbit_coupling_included": true, "bare_ionisation_energy_eV": 5.88, "bare_electron_affinity_eV": 1.27}, "fit": "5 cells of RbI(100) on 2 of Sr₃P₄(110), with [031] along [1-10], in 131.2 Å² and 162 atoms; the film is strained by +0.9% and −2.9% in the plane and +0.4% along its normal", "values": {"valence_offset_eV": -3.07, "conduction_offset_eV": 0.03, "work_of_separation_J_per_m2": 0.44, "shortest_distance_across_A": 3.17, "interface_dipole_eV": -1.15, "alignment": "between types I and II, as the two conduction edges are nearly level"}, "standard_errors": {}, "definitions": {"valence_offset_eV": "The film's valence edge less the substrate's.", "conduction_offset_eV": "The film's conduction edge less the substrate's.", "work_of_separation_J_per_m2": "The energy to part the interface into two relaxed slabs, with the film still strained.", "shortest_distance_across_A": "The shortest distance between an atom of the substrate and one of the film.", "interface_dipole_eV": "How far joining raises the film's levels against the substrate's, from where a common vacuum level puts them."}, "search": ["the learned potential PET-MAD, with D3's dispersion, relaxed 32 placings, and has a work of separation of 0.51 J/m² for this one", "Sr₃P₄ ends, before relaxing and in one cell of its face, in P, Sr₂ at 0.7 Å, P₃ at 1.7 Å, Sr₂ at 2.6 Å", "RbI ends, before relaxing and in one cell of its face, in RbI, RbI at 3.7 Å"], "other_endings": [], "bonding": "shortest distance across 3.17 Å (Rb–P, the film's atom first); contacts within 1.17 times their covalent radii and 0.7 Å of both atoms' shortest: Rb–P 6.9 per nm² at 3.17–3.82 Å, I–Sr 6.9 per nm² at 3.27–3.59 Å, Rb–Sr 1.5 per nm² at 3.97–4.11 Å", "structure": {"cell_A": [[0.0, 11.235, 0.0], [-11.674, 0.0, 0.0], [0.0, 0.0, 51.84]], "symbols": "P Sr Sr P P P Sr Sr P P P Sr Sr P P Sr Sr P P P Sr Sr P P P Sr Sr P P Sr Sr P P P Sr Sr P P P Sr Sr P P Sr Sr P P P Sr Sr P P P Sr Sr P P Sr Sr P P P Sr Sr P P P Sr Sr P P Sr Sr P P P Sr Sr P P P Sr Sr P P Sr Sr P P P Sr Sr P P P Sr Sr P P Sr Sr P P P Sr Sr P P P Sr Sr P Rb I Rb I Rb I Rb I Rb I Rb I Rb I Rb I Rb I Rb I Rb I Rb I Rb I Rb I Rb I Rb I Rb I Rb I Rb I Rb I Rb I Rb I Rb I Rb I Rb I", "substrate_atoms": 112, "positions_from_the_learned_potential_A": [[-4.62, 2.71, 6.61], [-4.41, 5.53, 7.42], [-5.79, 0.09, 7.39], [-0.16, 3.04, 8.28], [-3.01, 10.35, 8.19], [-4.36, 8.57, 8.16], [-2.99, 2.29, 9.11], [-1.48, 8.09, 9.37], [-4.39, 7.2, 10.01], [-2.91, 5.51, 9.97], [-0.03, 1.63, 10.12], [-5.83, 4.58, 11.01], [-4.36, 10.21, 11.02], [-4.41, 1.93, 11.79], [-1.51, 9.47, 12.08], [-1.45, 1.21, 12.79], [-2.91, 6.79, 12.84], [-2.93, 9.78, 13.77], [-0.06, 5.91, 13.77], [-1.47, 4.19, 13.79], [-0.02, 9.06, 14.67], [-4.4, 3.45, 14.67], [-1.47, 2.7, 15.55], [-0.06, 0.98, 15.57], [-2.93, 8.35, 15.57], [-2.91, 0.11, 16.5], [-1.45, 5.68, 16.55], [-1.51, 8.66, 17.26], [-4.43, 4.93, 17.59], [-4.37, 7.91, 18.3], [-5.83, 2.26, 18.35], [-0.01, 5.25, 19.28], [-2.97, 1.38, 19.28], [-4.39, 10.9, 19.3], [-2.94, 4.53, 20.18], [-1.48, 10.15, 20.18], [-4.39, 9.4, 21.06], [-2.97, 7.68, 21.08], [-0.01, 3.82, 21.08], [-5.83, 6.81, 22.01], [-4.37, 1.15, 22.06], [-4.43, 4.15, 22.76], [-1.48, 0.44, 23.02], [-1.44, 3.42, 23.84], [-2.89, 9.0, 23.86], [-2.93, 0.76, 24.69], [-0.01, 8.11, 24.84], [-1.47, 6.42, 24.87], [-0.04, 0.1, 25.69], [-4.38, 5.6, 25.62], [-1.45, 5.0, 26.66], [-0.1, 3.23, 26.66], [-3.03, 10.6, 26.52], [-2.94, 2.37, 27.41], [-1.32, 8.08, 27.62], [-1.65, 10.99, 28.14], [-10.46, 2.71, 6.61], [-10.25, 5.53, 7.42], [-11.63, 0.09, 7.39], [-6.0, 3.04, 8.28], [-8.84, 10.35, 8.19], [-10.19, 8.57, 8.16], [-8.83, 2.29, 9.11], [-7.31, 8.09, 9.37], [-10.23, 7.2, 10.01], [-8.75, 5.51, 9.97], [-5.86, 1.63, 10.12], [-11.66, 4.58, 11.01], [-10.19, 10.21, 11.02], [-10.24, 1.93, 11.79], [-7.35, 9.47, 12.08], [-7.29, 1.21, 12.79], [-8.75, 6.79, 12.84], [-8.76, 9.78, 13.77], [-5.89, 5.91, 13.77], [-7.31, 4.19, 13.79], [-5.86, 9.06, 14.67], [-10.24, 3.45, 14.67], [-7.31, 2.7, 15.55], [-5.89, 0.98, 15.57], [-8.76, 8.35, 15.57], [-8.75, 0.11, 16.5], [-7.29, 5.68, 16.55], [-7.35, 8.66, 17.26], [-10.27, 4.93, 17.59], [-10.21, 7.91, 18.3], [-11.67, 2.26, 18.35], [-5.85, 5.25, 19.28], [-8.81, 1.38, 19.28], [-10.22, 10.9, 19.3], [-8.78, 4.53, 20.18], [-7.32, 10.15, 20.18], [-10.22, 9.4, 21.06], [-8.81, 7.68, 21.08], [-5.85, 3.82, 21.08], [-11.67, 6.81, 22.01], [-10.21, 1.15, 22.06], [-10.26, 4.15, 22.76], [-7.35, 0.42, 23.04], [-7.28, 3.39, 23.81], [-8.76, 8.98, 23.86], [-8.76, 0.72, 24.76], [-5.86, 8.09, 24.75], [-7.31, 6.37, 24.78], [-5.87, 0.1, 25.67], [-10.23, 5.57, 25.6], [-7.29, 4.93, 26.57], [-5.92, 3.2, 26.61], [-8.85, 10.55, 26.58], [-8.77, 2.29, 27.49], [-7.17, 8.01, 27.4], [-7.39, 10.9, 28.21], [-6.63, 3.67, 45.21], [-3.13, 2.54, 45.23], [-3.12, 2.55, 41.56], [-4.3, 10.41, 41.55], [-6.63, 3.67, 37.89], [-3.13, 2.54, 37.89], [-3.26, 2.51, 34.34], [-6.63, 3.8, 33.98], [-6.67, 4.59, 30.15], [-3.69, 2.81, 30.66], [-1.96, 5.91, 45.21], [-10.13, 4.79, 45.23], [-10.12, 4.8, 41.56], [-11.3, 1.42, 41.55], [-1.96, 5.91, 37.89], [-10.13, 4.79, 37.89], [-10.09, 4.73, 34.21], [-1.89, 5.7, 34.16], [-0.84, 4.96, 30.26], [-9.9, 6.86, 28.76], [-4.29, 10.41, 45.21], [-0.79, 9.28, 45.23], [-0.78, 9.29, 41.56], [-1.96, 5.92, 41.55], [-4.29, 10.41, 37.89], [-0.79, 9.28, 37.89], [-0.79, 9.07, 34.42], [-4.31, 10.42, 33.8], [-4.51, 10.47, 29.98], [-1.21, 8.45, 31.02], [-11.3, 1.42, 45.21], [-7.8, 0.3, 45.23], [-7.79, 0.3, 41.56], [-8.97, 8.16, 41.55], [-11.3, 1.42, 37.89], [-7.8, 0.3, 37.89], [-7.8, 0.43, 34.3], [-11.39, 1.28, 34.35], [-0.95, 0.75, 31.11], [-9.59, 2.61, 30.73], [-8.96, 8.16, 45.21], [-5.46, 7.04, 45.23], [-5.45, 7.04, 41.56], [-6.63, 3.67, 41.55], [-8.96, 8.16, 37.89], [-5.46, 7.04, 37.89], [-5.32, 7.06, 34.28], [-8.85, 8.22, 33.8], [-9.6, 9.95, 30.52], [-4.34, 7.02, 28.8]], "relaxed_positions_A": [[-4.62, 2.71, 6.61], [-4.41, 5.53, 7.42], [-5.79, 0.09, 7.39], [-0.16, 3.04, 8.28], [-3.01, 10.35, 8.19], [-4.36, 8.57, 8.16], [-2.99, 2.29, 9.11], [-1.48, 8.09, 9.37], [-4.39, 7.2, 10.01], [-2.91, 5.51, 9.97], [-0.03, 1.63, 10.12], [-5.83, 4.58, 11.01], [-4.36, 10.21, 11.02], [-4.41, 1.93, 11.79], [-1.51, 9.47, 12.08], [-1.45, 1.21, 12.79], [-2.91, 6.79, 12.84], [-2.93, 9.78, 13.77], [-0.06, 5.91, 13.77], [-1.47, 4.19, 13.79], [-0.02, 9.06, 14.67], [-4.4, 3.45, 14.67], [-1.47, 2.7, 15.55], [-0.06, 0.98, 15.57], [-2.93, 8.35, 15.57], [-2.91, 0.11, 16.5], [-1.45, 5.68, 16.55], [-1.51, 8.66, 17.26], [-4.43, 4.93, 17.59], [-4.37, 7.91, 18.3], [-5.83, 2.26, 18.35], [-0.01, 5.25, 19.28], [-2.97, 1.38, 19.28], [-4.39, 10.9, 19.3], [-2.94, 4.53, 20.18], [-1.48, 10.15, 20.18], [-4.39, 9.4, 21.06], [-2.97, 7.68, 21.08], [-0.01, 3.82, 21.08], [-5.83, 6.81, 22.01], [-4.37, 1.15, 22.06], [-4.42, 4.14, 22.78], [-1.49, 0.44, 23.04], [-1.44, 3.4, 23.85], [-2.89, 8.99, 23.86], [-2.94, 0.74, 24.73], [-0.02, 8.1, 24.86], [-1.48, 6.4, 24.87], [-0.05, 0.06, 25.69], [-4.4, 5.57, 25.62], [-1.47, 4.99, 26.68], [-0.11, 3.22, 26.73], [-3.02, 10.58, 26.55], [-2.95, 2.33, 27.42], [-1.36, 8.07, 27.62], [-1.63, 10.98, 28.18], [-10.46, 2.71, 6.61], [-10.25, 5.53, 7.42], [-11.63, 0.09, 7.39], [-6.0, 3.04, 8.28], [-8.84, 10.35, 8.19], [-10.19, 8.57, 8.16], [-8.83, 2.29, 9.11], [-7.31, 8.09, 9.37], [-10.23, 7.2, 10.01], [-8.75, 5.51, 9.97], [-5.86, 1.63, 10.12], [-11.66, 4.58, 11.01], [-10.19, 10.21, 11.02], [-10.24, 1.93, 11.79], [-7.35, 9.47, 12.08], [-7.29, 1.21, 12.79], [-8.75, 6.79, 12.84], [-8.76, 9.78, 13.77], [-5.89, 5.91, 13.77], [-7.31, 4.19, 13.79], [-5.86, 9.06, 14.67], [-10.24, 3.45, 14.67], [-7.31, 2.7, 15.55], [-5.89, 0.98, 15.57], [-8.76, 8.35, 15.57], [-8.75, 0.11, 16.5], [-7.29, 5.68, 16.55], [-7.35, 8.66, 17.26], [-10.27, 4.93, 17.59], [-10.21, 7.91, 18.3], [-11.67, 2.26, 18.35], [-5.85, 5.25, 19.28], [-8.81, 1.38, 19.28], [-10.22, 10.9, 19.3], [-8.78, 4.53, 20.18], [-7.32, 10.15, 20.18], [-10.22, 9.4, 21.06], [-8.81, 7.68, 21.08], [-5.85, 3.82, 21.08], [-11.67, 6.81, 22.01], [-10.21, 1.15, 22.06], [-10.26, 4.14, 22.78], [-7.35, 0.42, 23.06], [-7.28, 3.37, 23.82], [-8.76, 8.98, 23.85], [-8.77, 0.7, 24.78], [-5.86, 8.08, 24.76], [-7.32, 6.36, 24.78], [-5.88, 0.05, 25.67], [-10.24, 5.56, 25.61], [-7.31, 4.92, 26.58], [-5.93, 3.17, 26.67], [-8.84, 10.53, 26.61], [-8.77, 2.25, 27.48], [-7.18, 8.0, 27.4], [-7.36, 10.87, 28.23], [-6.61, 3.68, 45.2], [-3.11, 2.55, 45.22], [-3.1, 2.56, 41.55], [-4.28, 10.42, 41.54], [-6.61, 3.68, 37.88], [-3.11, 2.55, 37.88], [-3.26, 2.54, 34.33], [-6.63, 3.8, 34.16], [-6.66, 4.49, 29.99], [-3.68, 2.79, 30.73], [-1.94, 5.92, 45.2], [-10.11, 4.8, 45.22], [-10.1, 4.81, 41.55], [-11.28, 1.43, 41.54], [-1.94, 5.92, 37.88], [-10.11, 4.8, 37.88], [-10.09, 4.73, 34.11], [-1.88, 5.72, 34.3], [-0.81, 4.85, 30.11], [-9.88, 6.81, 28.8], [-4.27, 10.42, 45.2], [-0.77, 9.29, 45.22], [-0.76, 9.3, 41.55], [-1.95, 5.92, 41.54], [-4.28, 10.42, 37.88], [-0.77, 9.29, 37.88], [-0.77, 9.09, 34.4], [-4.3, 10.44, 33.95], [-4.51, 10.45, 29.96], [-1.23, 8.36, 31.07], [-11.28, 1.43, 45.2], [-7.78, 0.3, 45.22], [-7.77, 0.31, 41.55], [-8.95, 8.17, 41.54], [-11.28, 1.43, 37.88], [-7.78, 0.3, 37.88], [-7.82, 0.46, 34.16], [-11.42, 1.3, 34.39], [-0.98, 0.69, 31.13], [-9.58, 2.56, 30.82], [-8.94, 8.17, 45.2], [-5.44, 7.04, 45.22], [-5.43, 7.05, 41.55], [-6.61, 3.68, 41.54], [-8.95, 8.17, 37.88], [-5.44, 7.05, 37.88], [-5.29, 7.06, 34.17], [-8.84, 8.23, 33.88], [-9.71, 9.98, 30.35], [-4.39, 6.99, 28.86]], "largest_force_eV_per_A": 0.078}, "notes_on_the_results": {"warnings": ["The joined cell has rearranged, moving an atom of I in RbI by 2.9 Å, and another search could end elsewhere.", "In the joined cell, through much of the slab of RbI, some distances between neighbours have changed by about 0.7 Å beyond any strain, so it may no longer have the structure that is named."]}, "run_times": ["structure search with the learned potential PET-MAD and D3 (162 atoms): 242 s on 16 vCPUs (Intel Xeon).", "r²SCAN+rVV10 potentials and edges of a bulk crystal in our DFT code, 2 runs (2 to 14 atoms): 3 to 8 s each on 16 vCPUs (AMD EPYC).", "HSE06 band edges of a bulk crystal in our DFT code, 2 runs (2 to 14 atoms): 5 to 17 s each on 16 vCPUs (AMD EPYC).", "r²SCAN+rVV10 relaxation of a slab in our DFT code, 3 runs (50 to 162 atoms): 43 to 789 s each on 16 vCPUs (Intel Xeon).", "r²SCAN+rVV10 single point of a slab in our DFT code, 3 runs (50 to 162 atoms): 32 to 239 s each on 16 vCPUs (Intel Xeon)."]}